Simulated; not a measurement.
{"material": "P-4m2 AlInAs₂(112) [zincblende (110)] on Fd-3m ZnGa₂O₄(110)", "family": "junctions of semiconductors and insulators", "design": {"substrate": "ZnGa2O4", "film": "AlInAs2", "fit": 1}, "method": "One abrupt interface between two stoichiometric slabs in vacuum, at 0 K, with the film strained to the substrate. Indices are on the axes of each space group's standard setting. Each crystal was relaxed beforehand in r²SCAN+rVV10 in VASP. The learned potential PET-MAD ranked its faces and endings, and with D3 chose the arrangement, and but for magnetic metals and some other magnets set the film's thinning and inner displacements and each slab's far face, which DFT holds as they are. r²SCAN+rVV10 in our DFT code (PAW, 480 eV, dipole correction) relaxed up to 6 Å on each side of the interface, and the same atoms of each slab alone, for up to three pairs of endings. The values are those of the pair with the highest work of separation less the cost of its two cuts, which is the potential's less what the bare slabs gain in DFT. Band edges are those of the unstrained bulk crystals in HSE06, plus any spin–orbit shift from r²SCAN in VASP, lined up by the atoms' potentials in each slab's middle, and followed to the interface along any field there.", "check_against_measurements": {"summary": "The valence offsets were compared with published measurements on 103 pairs, whatever face was measured, and the conduction offsets on 40, many of them derived from measured gaps. They were 0.91 and 0.93 eV off (root mean square). Half of the valence offsets were within 0.38 eV, but 19 missed by over 1 eV, and the worst by 3.9 eV. Sorted afterwards, those with a face that is said to be made neutral by a partly filled plane, or with a warning of a field, did no better than predicting no change, and those with a gap of over 6 eV were about 1.2 eV off. The work and the dipole are unchecked. About a fifth of the library was added after this comparison: most of its magnets, ordered alloys and semimetals, every crystal of over 24 atoms, and those with Pr, Nd or a noble gas.", "properties": {"valence offset": {"bar": "missed, with a mean error in a change of 0.92 eV, against a bar of 0.35 and 1.76 for predicting no change", "least_change_taken_as_resolved": "0.95 eV"}, "conduction offset": {"bar": "missed, with a mean error in a change of 0.70 eV, against a bar of 0.35 and 1.42 for predicting no change", "least_change_taken_as_resolved": "0.95 eV"}}}, "known_limit": "Our DFT code often warns that a k-mesh, which is shifted off Γ, lacks the crystal's symmetry. For 107 bulk crystals with that warning, the HSE06 gaps were within 0.1 eV of VASP's. Its effect on the slabs is untested.", "warnings": ["AlInAs₂ is a small ordered cell, which stands for a crystal whose mixed atoms are usually disordered. Its gap and band edges may differ from a random one's by a few tenths of an eV.", "Nothing tests how far the two crystals would react in time, or whether this interface could be grown. Other faces, endings or oxygen contents can give very different values."], "caution": "Some of these results are doubtful; see the notes after them.", "substrate": {"formula": "ZnGa2O4", "space_group": "Fd-3m", "lattice_lengths_A": [8.322, 8.322, 8.322], "face": "(110)", "cells_in_the_ending": 1, "outer_planes_before_relaxing": "GaO₂, Zn₂Ga₂O₄ at 1.6 Å, Ga₂O₄ at 3.1 Å (the cut goes through a plane of Ga₂O₄, and leaves it partly filled, with GaO₂)", "on_the_relaxed_bare_face": "each element's outermost atom lies at a depth of 0.0 Å for O, 0.4 Å for Ga and 1.4 Å for Zn", "hse06_gap_eV": 4.42, "r2scan_rvv10_gap_without_spin_orbit_coupling_eV": 3.2, "spin_orbit_coupling_included": true, "bare_ionisation_energy_eV": 8.62, "bare_electron_affinity_eV": 4.2}, "film": {"formula": "AlInAs2", "space_group": "P-4m2", "lattice_lengths_A": [4.14, 4.14, 5.898], "face": "(112)", "cells_in_the_ending": 1, "outer_planes_before_relaxing": "AlInAs₂, AlInAs₂ at 2.2 Å", "on_the_relaxed_bare_face": "each element's outermost atom lies at a depth of 0.0 Å for As, 0.7 Å for In and 0.8 Å for Al", "note": "The lattice lengths are the unstrained crystal's, and the bare levels the strained film's.", "hse06_gap_eV": 1.4, "r2scan_rvv10_gap_without_spin_orbit_coupling_eV": 1.22, "spin_orbit_coupling_included": true, "bare_ionisation_energy_eV": 5.36, "bare_electron_affinity_eV": 3.96}, "fit": "1 cell of AlInAs₂(112) on 1 of ZnGa₂O₄(110), with [1-10] along [1-10], in 49.0 Å² and 142 atoms; the film is strained by +0.5% and +0.1% in the plane and −0.2% along its normal", "values": {"valence_offset_eV": 3.05, "conduction_offset_eV": 0.03, "work_of_separation_J_per_m2": 1.36, "shortest_distance_across_A": 1.8, "interface_dipole_eV": -0.2, "alignment": "between types I and II, as the two conduction edges are nearly level"}, "standard_errors": {}, "definitions": {"valence_offset_eV": "The film's valence edge less the substrate's.", "conduction_offset_eV": "The film's conduction edge less the substrate's.", "work_of_separation_J_per_m2": "The energy to part the interface into two relaxed slabs, with the film still strained.", "shortest_distance_across_A": "The shortest distance between an atom of the substrate and one of the film.", "interface_dipole_eV": "How far joining raises the film's levels against the substrate's, from where a common vacuum level puts them."}, "search": ["the learned potential PET-MAD, with D3's dispersion, relaxed 32 placings, and has a work of separation of 1.37 J/m² for this one", "ZnGa₂O₄ ends, before relaxing and in one cell of its face, in GaO₂, Zn₂Ga₂O₄ at 1.6 Å, Ga₂O₄ at 3.1 Å (the cut goes through a plane of Ga₂O₄, and leaves it partly filled, with GaO₂)", "AlInAs₂ ends, before relaxing and in one cell of its face, in AlInAs₂, AlInAs₂ at 2.2 Å", "AlInAs₂'s indices are on its ordered cell's axes, and its (112) is the (110) face of its parent zincblende"], "other_endings": [], "bonding": "shortest distance across 1.80 Å (Al–O, the film's atom first); contacts within 1.17 times their covalent radii and 0.7 Å of both atoms' shortest: Al–O 2.0 per nm² at 1.80 Å, In–O 2.0 per nm² at 2.26 Å, As–Ga 2.0 per nm² at 2.69 Å, As–Zn 2.0 per nm² at 2.79 Å", "structure": {"cell_A": [[5.885, 0.0, 0.0], [0.0, 8.322, 0.0], [0.0, 0.0, 57.6]], "symbols": "O Ga O Zn Zn Ga Ga O O O O O O Ga Ga O O Zn Zn Ga Ga O O O O O O Ga Ga O O Zn Zn Ga Ga O O O O O O Ga Ga O O Zn Zn Ga Ga O O O O O O Ga Ga O O Zn Zn Ga Ga O O O O O O Ga Ga O O Zn Zn Ga Ga O O O O O O Ga Ga O O Zn Zn Ga Ga O O O O O Ga O As In Al As As In Al As As In Al As As In Al As As In Al As As In Al As As In Al As As In Al As As In Al As As In Al As As In Al As", "substrate_atoms": 98, "positions_from_the_learned_potential_A": [[2.95, 4.87, 7.16], [2.95, 3.18, 7.58], [2.94, 1.29, 7.54], [2.94, 6.18, 8.55], [5.88, 3.94, 9.17], [1.6, 0.92, 8.94], [4.28, 0.91, 8.94], [4.34, 2.92, 8.91], [4.46, 7.41, 8.86], [1.55, 2.93, 8.91], [1.43, 7.41, 8.86], [2.94, 1.16, 10.31], [0.0, 0.96, 10.05], [0.0, 7.22, 10.12], [2.94, 3.12, 10.39], [2.94, 5.07, 10.42], [0.0, 5.3, 10.44], [5.88, 2.03, 11.76], [2.94, 8.23, 11.84], [4.4, 5.24, 11.78], [1.49, 5.24, 11.78], [1.31, 7.18, 11.76], [1.58, 3.22, 11.8], [4.57, 7.18, 11.76], [4.31, 3.22, 11.8], [0.0, 5.3, 13.11], [2.94, 5.11, 13.11], [2.94, 3.12, 13.24], [0.0, 7.28, 13.24], [0.0, 0.95, 13.37], [2.94, 1.14, 13.37], [2.94, 6.24, 14.71], [0.0, 4.16, 14.71], [1.47, 1.04, 14.71], [4.41, 1.04, 14.71], [4.28, 3.03, 14.71], [4.55, 7.38, 14.71], [1.61, 3.03, 14.71], [1.34, 7.38, 14.71], [2.94, 1.14, 16.05], [0.0, 0.95, 16.05], [0.0, 7.28, 16.18], [2.94, 3.12, 16.18], [2.94, 5.11, 16.32], [0.0, 5.3, 16.32], [0.0, 2.08, 17.65], [2.94, 0.0, 17.65], [4.41, 5.2, 17.65], [1.47, 5.2, 17.65], [1.34, 7.19, 17.65], [1.61, 3.22, 17.65], [4.55, 7.19, 17.65], [4.28, 3.22, 17.65], [0.0, 5.3, 18.99], [2.94, 5.11, 18.99], [2.94, 3.12, 19.12], [0.0, 7.28, 19.12], [0.0, 0.95, 19.26], [2.94, 1.14, 19.26], [2.94, 6.24, 20.6], [0.0, 4.16, 20.6], [1.47, 1.04, 20.6], [4.41, 1.04, 20.6], [4.28, 3.03, 20.6], [4.55, 7.38, 20.6], [1.61, 3.03, 20.6], [1.34, 7.38, 20.6], [2.94, 1.14, 21.93], [0.0, 0.95, 21.93], [0.0, 7.28, 22.07], [2.94, 3.12, 22.07], [2.94, 5.11, 22.2], [0.0, 5.3, 22.2], [0.0, 2.08, 23.51], [2.94, 8.22, 23.44], [4.42, 5.22, 23.52], [1.47, 5.22, 23.53], [1.3, 7.17, 23.56], [1.59, 3.23, 23.5], [4.57, 7.17, 23.56], [4.3, 3.23, 23.52], [5.87, 5.25, 24.96], [2.95, 5.1, 24.87], [2.94, 3.14, 24.9], [5.86, 7.2, 25.14], [5.85, 1.02, 25.22], [2.95, 1.17, 24.98], [2.94, 6.29, 26.48], [5.83, 4.03, 26.48], [1.55, 0.96, 26.25], [4.29, 0.96, 26.35], [4.23, 2.96, 26.48], [4.46, 7.46, 26.41], [1.56, 2.97, 26.31], [1.41, 7.45, 26.37], [2.86, 1.24, 27.77], [2.78, 3.21, 27.75], [2.89, 5.05, 28.04], [0.48, 2.93, 50.44], [1.62, 5.15, 49.68], [1.61, 0.93, 49.63], [0.3, 7.31, 50.26], [3.51, 0.88, 48.12], [5.0, 3.04, 48.17], [4.98, 7.22, 48.12], [3.53, 5.22, 47.94], [0.55, 7.13, 46.08], [2.01, 0.99, 45.96], [2.03, 5.14, 45.96], [0.53, 3.16, 45.92], [3.51, 5.06, 44.0], [4.97, 7.24, 43.91], [4.99, 3.08, 43.91], [3.51, 1.09, 43.83], [0.57, 3.0, 41.92], [2.03, 5.17, 41.84], [2.05, 1.01, 41.84], [0.57, 7.35, 41.75], [3.51, 0.93, 39.85], [4.97, 3.11, 39.77], [4.99, 7.27, 39.77], [3.51, 5.28, 39.68], [0.57, 7.19, 37.78], [2.03, 1.04, 37.69], [2.05, 5.2, 37.69], [0.57, 3.22, 37.61], [3.51, 5.12, 35.7], [4.97, 7.3, 35.62], [4.99, 3.14, 35.62], [3.51, 1.15, 35.53], [0.56, 3.06, 33.63], [2.02, 5.23, 33.55], [2.05, 1.08, 33.55], [0.57, 7.42, 33.48], [3.54, 1.0, 31.58], [4.97, 3.21, 31.43], [5.01, 7.3, 31.45], [3.49, 5.36, 31.41], [0.24, 7.16, 29.31], [1.74, 0.89, 29.69], [1.9, 5.38, 29.5], [0.51, 3.31, 29.2]], "relaxed_positions_A": [[2.95, 4.87, 7.16], [2.95, 3.18, 7.58], [2.94, 1.29, 7.54], [2.94, 6.18, 8.55], [5.88, 3.94, 9.17], [1.6, 0.92, 8.94], [4.28, 0.91, 8.94], [4.34, 2.92, 8.91], [4.46, 7.41, 8.86], [1.55, 2.93, 8.91], [1.43, 7.41, 8.86], [2.94, 1.16, 10.31], [0.0, 0.96, 10.05], [0.0, 7.22, 10.12], [2.94, 3.12, 10.39], [2.94, 5.07, 10.42], [0.0, 5.3, 10.44], [5.88, 2.03, 11.76], [2.94, 8.23, 11.84], [4.4, 5.24, 11.78], [1.49, 5.24, 11.78], [1.31, 7.18, 11.76], [1.58, 3.22, 11.8], [4.57, 7.18, 11.76], [4.31, 3.22, 11.8], [0.0, 5.3, 13.11], [2.94, 5.11, 13.11], [2.94, 3.12, 13.24], [0.0, 7.28, 13.24], [0.0, 0.95, 13.37], [2.94, 1.14, 13.37], [2.94, 6.24, 14.71], [0.0, 4.16, 14.71], [1.47, 1.04, 14.71], [4.41, 1.04, 14.71], [4.28, 3.03, 14.71], [4.55, 7.38, 14.71], [1.61, 3.03, 14.71], [1.34, 7.38, 14.71], [2.94, 1.14, 16.05], [0.0, 0.95, 16.05], [0.0, 7.28, 16.18], [2.94, 3.12, 16.18], [2.94, 5.11, 16.32], [0.0, 5.3, 16.32], [0.0, 2.08, 17.65], [2.94, 0.0, 17.65], [4.41, 5.2, 17.65], [1.47, 5.2, 17.65], [1.34, 7.19, 17.65], [1.61, 3.22, 17.65], [4.55, 7.19, 17.65], [4.28, 3.22, 17.65], [0.0, 5.3, 18.99], [2.94, 5.11, 18.99], [2.94, 3.12, 19.12], [0.0, 7.28, 19.12], [0.0, 0.95, 19.26], [2.94, 1.14, 19.26], [2.94, 6.24, 20.6], [0.0, 4.16, 20.6], [1.47, 1.04, 20.6], [4.41, 1.04, 20.6], [4.28, 3.03, 20.6], [4.55, 7.38, 20.6], [1.61, 3.03, 20.6], [1.34, 7.38, 20.6], [2.94, 1.14, 21.93], [0.0, 0.95, 21.93], [0.0, 7.28, 22.07], [2.94, 3.12, 22.07], [2.94, 5.11, 22.2], [0.0, 5.3, 22.2], [0.0, 2.08, 23.53], [2.94, 8.23, 23.47], [4.42, 5.22, 23.54], [1.46, 5.21, 23.55], [1.31, 7.17, 23.54], [1.59, 3.23, 23.49], [4.57, 7.17, 23.54], [4.3, 3.23, 23.51], [5.87, 5.25, 24.95], [2.95, 5.1, 24.86], [2.95, 3.14, 24.91], [5.86, 7.2, 25.15], [5.85, 1.01, 25.22], [2.96, 1.17, 24.98], [2.95, 6.28, 26.5], [5.84, 4.05, 26.56], [1.56, 0.96, 26.26], [4.29, 0.97, 26.36], [4.22, 2.98, 26.46], [4.46, 7.46, 26.39], [1.56, 2.98, 26.29], [1.42, 7.45, 26.34], [2.87, 1.24, 27.76], [2.77, 3.21, 27.75], [2.9, 5.05, 28.04], [0.47, 2.96, 50.45], [1.61, 5.18, 49.69], [1.6, 0.96, 49.64], [0.29, 7.35, 50.27], [3.5, 0.91, 48.13], [4.99, 3.07, 48.18], [4.97, 7.25, 48.12], [3.52, 5.25, 47.94], [0.54, 7.16, 46.09], [2.0, 1.02, 45.96], [2.02, 5.17, 45.96], [0.52, 3.19, 45.93], [3.5, 5.09, 44.0], [4.96, 7.27, 43.92], [4.98, 3.11, 43.92], [3.5, 1.12, 43.83], [0.56, 3.03, 41.93], [2.02, 5.2, 41.84], [2.03, 1.04, 41.85], [0.56, 7.38, 41.76], [3.5, 0.96, 39.86], [4.96, 3.14, 39.77], [4.98, 7.3, 39.77], [3.5, 5.32, 39.69], [0.56, 7.22, 37.78], [2.02, 1.07, 37.7], [2.03, 5.24, 37.7], [0.56, 3.25, 37.61], [3.5, 5.16, 35.71], [4.96, 7.33, 35.62], [4.98, 3.17, 35.63], [3.5, 1.19, 35.54], [0.54, 3.07, 33.61], [2.01, 5.25, 33.57], [2.04, 1.1, 33.56], [0.56, 7.44, 33.47], [3.52, 1.0, 31.57], [4.93, 3.22, 31.45], [5.02, 7.32, 31.44], [3.48, 5.39, 31.41], [0.22, 7.17, 29.26], [1.73, 0.88, 29.68], [1.91, 5.4, 29.5], [0.51, 3.33, 29.19]], "largest_force_eV_per_A": 0.076}, "notes_on_the_results": {"warnings": ["ZnGa₂O₄'s bare levels, and so the dipole, are those of its partly filled plane, and may be far from a real surface's. So may the line-up, where the crystals hardly bond."]}, "run_times": ["structure search with the learned potential PET-MAD and D3 (142 atoms): 666 s on 16 vCPUs (AMD EPYC).", "r²SCAN+rVV10 potentials and edges of a bulk crystal in our DFT code, 2 runs (4 to 14 atoms): 4 s each on 16 vCPUs (AMD EPYC).", "HSE06 band edges of a bulk crystal in our DFT code, 2 runs (4 to 14 atoms): 7 to 18 s each on 16 vCPUs (AMD EPYC, Intel Xeon).", "r²SCAN+rVV10 relaxation of a slab in our DFT code, 3 runs (44 to 142 atoms): 63 to 743 s each on 16 vCPUs (AMD EPYC, Intel Xeon).", "r²SCAN+rVV10 single point of a slab in our DFT code, 3 runs (44 to 142 atoms): 35 to 265 s each on 16 vCPUs (AMD EPYC)."]}